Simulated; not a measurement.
{"title": "Diffusion of Pt through Ti₅Si₃, as an interstitial", "series": ["Guests in Ti₅Si₃, between the sites", "Pt in silicides, between the sites"], "method": "Plane-wave PAW DFT in our DFT code, in a neutral periodic cell of the ideal crystal, of fixed size, at 0 K, with no zero-point energy or spin–orbit coupling. The learned potential PET-OMat-S 1.0 proposed starting structures, and gives none of the values. r²SCAN relaxed them with quicker settings: a 2×2×2 k-mesh, a smearing of 0.2 eV, coarser grids, larger cores for a host's late metals, and plane waves that fade out around 390 eV. r²SCAN's energies are single points at those structures, on a 5×5×5 mesh (interpolated from a coarser one) with that cutoff at 570 eV and a search for lower electronic and magnetic states, and are extrapolated from a smearing of 0.1 eV to none. PBEsol, RPBE and optB86b-vdW gave single points on the coarse mesh, with spin only where r²SCAN has moments and with those structures stretched to each one's own lattice, and take r²SCAN's correction for the mesh.", "search": "The potential found 12 forms and tried 46 paths between them. r²SCAN then made 14 relaxations, screened the saddles that could matter by single points, and made 7 climbing-image elastic bands, from bent starts. No saddle's vibrations were calculated. The search lets the guest push out a host atom that stays near, but adds no other defect to the ideal crystal. This is diffusion through the perfect lattice, while in a real film grain boundaries are often much faster.", "definitions": "The migration barrier is the highest saddle of the lowest path found on which the guest can travel without end, over the defect's lowest form. The highest saddle over the guest's own element is the solution energy plus the barrier. The guest comes from face-centred cubic Pt. A relaxation volume is by how much the defect would swell the crystal at a fixed shape (which the bulk modulus also assumes), and directions are on the conventional cell's three axes.", "known_errors": "Interstitials' barriers in compounds haven't been checked against measurements. In tests, a final mesh 1.6 times as dense moved 9 barriers by 0.01 eV on average (0.4% of their size, and 0.03 eV at most), and 21 vacancies' formation energies by 0.03 eV on average (1.4% of their size, and 0.13 eV at most). Cells of twice the size moved 14 barriers by 0.09 eV on average (3.0% of their size, and 0.39 eV at most), and 12 vacancies' formation energies by 0.07 eV on average (2.3% of their size, and 0.29 eV at most). VASP in our DFT code's place moved 7 barriers by 0.01 eV on average (0.3% of their size, and 0.02 eV at most), and 4 vacancies' formation energies by 0.01 eV on average (0.3% of their size, and 0.02 eV at most). The search can miss a lower path or form. Of 53 routes that a test searched again, twice as hard and with other potentials, 4 ended with a saddle or a resting form over 0.1 eV lower, and 2 with one that much higher, by up to 23% of the barrier. ", "host": {"name": "Ti₅Si₃", "structure": "Mn₅Si₃ type", "space_group": "P6_3/mcm (193)", "r²SCAN lattice constants, Å": [7.444, 7.444, 5.113], "r²SCAN bulk modulus, GPa": 148, "supercell": "144 sites, at least 12.89 Å from their images", "formation energy, eV per atom": {"r²SCAN": -0.81, "PBEsol": -0.84, "RPBE": -0.75, "optB86b-vdW": -0.78}, "r²SCAN chemical potentials, in eV from the pure elements'": {"Ti-rich": {"Ti": 0.0, "Si": -2.17}, "Si-rich": {"Ti": -1.3, "Si": 0.0}}}, "values": {"migration barrier, eV": {"r²SCAN": 0.45, "PBEsol": 0.46, "RPBE": 0.41, "optB86b-vdW": 0.44}, "solution energy, eV": {"r²SCAN": 0.19, "PBEsol": 0.24, "RPBE": 0.23, "optB86b-vdW": 0.14}, "highest saddle over the guest's own element, eV": {"r²SCAN": 0.64, "PBEsol": 0.7, "RPBE": 0.64, "optB86b-vdW": 0.58}, "directions": "That barrier is for travel along [0 0 1] or any equivalent.", "migration barrier in all three dimensions, eV": {"r²SCAN": 2.87, "PBEsol": 2.93, "RPBE": 2.69, "optB86b-vdW": 2.95}, "agreement": "r²SCAN, PBEsol, RPBE and optB86b-vdW put the migration barrier from 0.41 to 0.46 eV, a spread of 11% of r²SCAN's value."}, "rates": {"about": "Each is log₁₀ of a rate in s⁻¹, as ν exp(−E/kT) with that functional's energy. ν is 2.3 THz, the frequency in a sine-shaped well of the limiting hop's r²SCAN height, length and mass. That leaves out the entropy and the number of equivalent hops, which can add two or more decades, and an error of 0.1 eV is 0.75 decades at 400 °C.", "one interstitial's passages over the highest saddle": {"100 °C": {"r²SCAN": 6.3, "PBEsol": 6.1, "RPBE": 6.8, "optB86b-vdW": 6.4}, "400 °C": {"r²SCAN": 9.0, "PBEsol": 8.9, "RPBE": 9.3, "optB86b-vdW": 9.1}, "800 °C": {"r²SCAN": 10.3, "PBEsol": 10.2, "RPBE": 10.4, "optB86b-vdW": 10.3}}}, "the lowest form, in r²SCAN": {"form": "The guest lies off the sites, 1.86 Å from the nearest.", "guest's nearest atoms' distances, Å": {"Ti": [2.3, 2.3, 2.3], "Si": [2.9, 2.9, 2.91]}, "guest's moment, μB": 0.0, "relaxation volume, Å³": 19.1, "atoms around the guest (x y z from it, Å)": "Ti 1.15 -1.99 0.00; Ti 1.15 1.99 0.00; Ti -2.30 0.00 0.00; Si 2.90 0.00 0.01; Si -1.45 -2.51 0.01; Si -1.45 2.52 0.00; Ti 1.85 0.00 -2.50; Ti -0.93 -1.60 -2.50; Ti -0.93 1.61 -2.50; Ti 1.85 0.00 2.51; Ti -0.93 -1.60 2.51; Ti -0.93 1.61 2.51"}, "the highest saddle, in r²SCAN": {"on a hop in which": "the guest moves 1.38 Å", "guest's nearest atoms' distances, Å": {"Ti": [2.36, 2.36, 2.5, 2.5, 2.7, 2.7], "Si": [2.7]}, "guest's moment, μB": 0.0, "relaxation volume, Å³": 19.3, "atoms around the guest (x y z from it, Å)": "Ti 1.36 -1.58 -1.11; Ti -2.05 0.39 -1.10; Ti 1.16 2.03 -0.90; Ti -0.81 -1.38 1.92; Ti 2.07 0.32 1.70; Si -1.27 -2.19 -0.95; Ti -0.77 1.96 1.70; Si 1.64 -2.25 1.68; Si -2.78 0.30 1.68; Si 3.14 0.29 -0.91; Si -1.34 2.88 -0.91"}, "path": {"about": "Energies here are r²SCAN's with the quicker settings, over form A, which is the lowest with the final ones. These hops can be repeated without end, and each round advances the guest by 2.56 Å along [0 0 1] on average.", "forms": {"A": {"energy, eV": 0.0, "form": "The guest lies off the sites, 1.86 Å from the nearest."}, "B": {"energy, eV": 0.25, "form": "The guest lies off the sites, 1.8 Å from the nearest."}}, "hops": [{"from": "A", "to": "B", "in which": "the guest moves 1.38 Å", "top, eV": 0.42}, {"from": "B", "to": "B", "in which": "the guest moves 0.71 Å", "top, eV": 0.33}, {"from": "B", "to": "A", "in which": "the guest moves 1.38 Å", "top, eV": 0.42}]}, "run_times": ["r²SCAN relaxation of the perfect supercell, in our DFT code (144 atoms): 132 s on 16 vCPUs (AMD EPYC).", "r²SCAN single points at the full cutoff, on the fine mesh with a search for lower electronic states, and on the coarse mesh, in our DFT code, 7 runs (144 to 145 atoms): 1,741 to 3,165 s each on 32 vCPUs (AMD EPYC).", "single points in PBEsol, RPBE, optB86b-vdW, in our DFT code, 2 runs (144 to 145 atoms): 362 to 5,317 s each on 8 vCPUs (AMD EPYC, Intel Xeon).", "relaxations of a reference crystal or molecule in each functional, in our DFT code, 8 runs (1 to 16 atoms): 11 to 64 s each on 8 vCPUs (AMD EPYC).", "a search for forms and paths with the learned potential PET-OMat-S 1.0, which only proposes structures (145 atoms): 1,104 s on 8 vCPUs (AMD EPYC).", "a stretch of the search for the lowest path, which is many r²SCAN relaxations and elastic bands, in our DFT code, 3 runs (145 atoms): 190 to 2,832 s each on 16 vCPUs (AMD EPYC, Intel Xeon)."]}